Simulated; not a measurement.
{"material": "amorphous Si₅₃Al₃₈Ti₉ oxynitride with 32% N", "family": "silicate, aluminate and oxynitride glasses", "design": {"Al": 38, "Mg": 0, "Sr": 0, "La": 0, "Y": 0, "Sc": 0, "Ta": 0, "Ti": 9, "nitrogen": 32}, "nominal_atomic_percent": {"Si": 20.7, "Al": 14.84, "Ti": 3.52, "O": 41.44, "N": 19.5}, "method": "One small cell of this glass, which a learned potential quenched from the melt. r²SCAN in the DFT code relaxed the atoms without spin, in a cell whose volume the potential had set, and HSE06 was run on the result. A gap lies between a cell's highest filled and lowest empty levels at Γ, so tail and defect states count. The formation energy is from the elements' crystals and O₂ and N₂ molecules, with no correction. The quench is many orders of magnitude faster than any real melt's, and the glass has no hydrogen or pores, so a deposited film may be denser or lighter. This composition may crystallise, unmix or lose nitrogen when it is really melted.", "check_against_measurements": "None of these values has been checked against measurements.", "atoms_in_the_cell": {"Al": 12, "N": 16, "O": 34, "Si": 17, "Ti": 3}, "shows_crystalline_order": false, "formation_energy_ev_per_atom": -2.323, "r2scan_gap_ev": 2.463, "hse06_gap_ev": 3.644, "relaxation": {"converged": true, "steps": 7, "energy_change_ev": -0.153, "largest_force_left_ev_per_angstrom": 0.041}, "structure_from_the_learned_potential": {"cubic_cell_side_angstrom": 10.059, "positions_angstrom": {"Al": [[9.562, 5.801, 1.324], [9.402, 8.43, 9.461], [4.105, 2.293, 0.712], [2.113, 0.405, 2.59], [7.043, 3.708, 7.005], [1.504, 5.24, 3.792], [6.666, 6.476, 2.411], [4.578, 1.165, 5.045], [7.806, 0.663, 8.262], [4.45, 6.352, 4.546], [7.281, 9.482, 3.564], [7.81, 4.396, 3.859]], "N": [[6.089, 4.909, 3.347], [6.03, 10.003, 4.883], [7.196, 0.501, 2.113], [2.325, 8.671, 2.383], [9.794, 1.545, 5.302], [1.429, 5.893, 1.922], [8.115, 3.7, 5.515], [3.316, 7.839, 4.995], [7.247, 5.355, 7.678], [3.681, 4.004, 1.252], [8.339, 9.75, 6.819], [0.513, 1.305, 2.58], [7.972, 7.316, 9.269], [8.281, 2.472, 7.943], [9.048, 4.734, 9.872], [5.088, 5.526, 6.012]], "O": [[3.299, 5.149, 3.84], [8.439, 5.679, 2.686], [2.004, 4.927, 9.307], [1.066, 3.598, 1.31], [2.2, 7.274, 7.359], [2.502, 1.375, 1.041], [3.512, 0.588, 3.698], [5.24, 7.402, 3.282], [10.02, 1.993, 9.87], [6.093, 6.213, 0.798], [1.13, 6.293, 5.168], [0.479, 3.796, 3.916], [3.912, 0.979, 6.627], [6.069, 0.062, 7.749], [4.576, 1.545, 9.304], [3.5, 9.333, 8.477], [5.284, 6.998, 8.428], [8.816, 9.251, 4.281], [5.418, 3.139, 7.136], [0.805, 9.047, 8.77], [0.874, 9.0, 5.765], [0.004, 7.617, 0.898], [0.432, 3.646, 7.1], [6.487, 7.744, 6.277], [2.883, 4.265, 6.7], [7.449, 8.171, 2.195], [8.284, 9.853, 9.824], [5.94, 8.808, 0.177], [7.532, 2.562, 0.396], [5.482, 2.408, 2.004], [8.256, 2.798, 2.97], [9.95, 6.218, 7.848], [4.445, 2.967, 4.788], [2.495, 7.496, 10.02]], "Si": [[7.116, 2.117, 1.888], [6.733, 9.349, 6.319], [2.203, 4.68, 0.854], [6.037, 6.392, 7.103], [9.525, 9.87, 5.583], [1.64, 7.533, 1.353], [4.392, 3.97, 6.198], [4.433, 0.539, 8.069], [8.551, 5.846, 8.618], [7.227, 9.342, 1.004], [8.794, 3.079, 9.539], [1.815, 7.658, 5.757], [0.942, 2.029, 1.095], [9.862, 2.319, 3.741], [6.292, 7.271, 9.678], [9.279, 2.823, 6.391], [2.252, 8.34, 8.644]], "Ti": [[4.597, 3.962, 2.994], [1.443, 5.101, 7.579], [3.888, 8.714, 3.538]]}}, "structure_relaxed_by_dft": {"cubic_cell_side_angstrom": 10.059, "positions_angstrom": {"Al": [[9.567, 5.789, 1.298], [9.4, 8.416, 9.458], [4.131, 2.35, 0.685], [2.138, 0.402, 2.595], [7.025, 3.708, 7.027], [1.511, 5.239, 3.784], [6.65, 6.475, 2.387], [4.573, 1.169, 5.05], [7.801, 0.649, 8.246], [4.46, 6.338, 4.552], [7.283, 9.487, 3.55], [7.813, 4.396, 3.869]], "N": [[6.08, 4.944, 3.379], [6.006, 9.978, 4.862], [7.146, 0.495, 2.092], [2.368, 8.675, 2.388], [9.794, 1.55, 5.305], [1.437, 5.9, 1.92], [8.086, 3.701, 5.53], [3.318, 7.83, 4.997], [7.255, 5.352, 7.691], [3.685, 4.017, 1.268], [8.328, 9.748, 6.792], [0.536, 1.313, 2.581], [7.975, 7.296, 9.315], [8.282, 2.462, 7.934], [9.049, 4.729, 9.859], [5.101, 5.511, 6.011]], "O": [[3.307, 5.152, 3.821], [8.422, 5.657, 2.659], [1.999, 4.889, 9.318], [1.056, 3.613, 1.319], [2.195, 7.285, 7.343], [2.521, 1.391, 1.044], [3.501, 0.591, 3.723], [5.244, 7.405, 3.298], [10.042, 1.983, 9.879], [6.043, 6.197, 0.794], [1.12, 6.318, 5.129], [0.463, 3.801, 3.912], [3.9, 0.987, 6.63], [6.061, 0.044, 7.731], [4.61, 1.533, 9.313], [3.473, 9.357, 8.484], [5.303, 7.012, 8.406], [8.827, 9.271, 4.247], [5.403, 3.145, 7.176], [0.792, 9.049, 8.761], [0.865, 9.007, 5.754], [0.014, 7.631, 0.915], [0.399, 3.653, 7.119], [6.523, 7.726, 6.258], [2.88, 4.278, 6.694], [7.447, 8.166, 2.192], [8.269, 9.841, 9.815], [5.922, 8.78, 0.183], [7.544, 2.569, 0.387], [5.504, 2.448, 2.01], [8.24, 2.784, 2.981], [9.972, 6.223, 7.867], [4.471, 2.977, 4.804], [2.475, 7.502, 10.013]], "Si": [[7.127, 2.115, 1.87], [6.717, 9.331, 6.303], [2.209, 4.683, 0.867], [6.052, 6.379, 7.092], [9.521, 9.873, 5.562], [1.651, 7.547, 1.364], [4.39, 3.972, 6.231], [4.43, 0.534, 8.066], [8.559, 5.848, 8.613], [7.207, 9.324, 0.994], [8.824, 3.075, 9.531], [1.792, 7.662, 5.755], [0.969, 2.045, 1.101], [9.877, 2.311, 3.744], [6.274, 7.248, 9.681], [9.263, 2.832, 6.387], [2.24, 8.342, 8.637]], "Ti": [[4.623, 3.96, 3.022], [1.426, 5.074, 7.601], [3.928, 8.72, 3.581]]}}, "run_times": ["a learned potential's quench at 7 K/ps in LAMMPS, 4 melts to a run, 4 runs (402 atoms): 6,237 to 6,321 s each on 4 vCPUs (AMD EPYC).", "a learned potential's quench of 6 small cells in LAMMPS (82 atoms): 353 s on 4 vCPUs (AMD EPYC).", "r²SCAN relaxation, 6 runs (82 atoms): 36 to 46 s each on 16 vCPUs (AMD EPYC, Intel Xeon).", "r²SCAN single point, 6 runs (82 atoms): 7 to 11 s each on 16 vCPUs (AMD EPYC).", "HSE06 single point, 6 runs (82 atoms): 12 to 40 s each on 16 vCPUs (AMD EPYC)."]}